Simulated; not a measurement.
{"material": "Fm-3m TiN(100) on P2₁2₁2₁ Tl₂S₅(001)", "family": "metals on semiconductors and insulators", "design": {"substrate": "Tl2S5", "film": "TiN", "fit": 1}, "method": "Our DFT code. r²SCAN+rVV10 with PAW at 480 eV and a dipole correction, on two stoichiometric slabs that meet at one interface, in vacuum. A metal's slab is about 12 Å thick, and another's about 18 to 22 Å, or less in the densest crystals. The learned potential PET-MAD, with D3, thins the strained film, relaxes each slab's far face, and searches the placings of a few stored endings. It moves a magnetic metal, and some other magnets, only as a whole, and those thin as a usual metal does. For up to three pairs of endings, DFT then relaxes up to 6 Å on each side of the interface, with the rest of the film rigid, and the same atoms of each slab alone. The values are those of the pair with the highest work of separation less the cost of its two cuts, which is the potential's less what the bare slabs gain in DFT. Band edges are the unstrained bulk crystals' in HSE06, plus spin–orbit shifts from r²SCAN in VASP where an element is as heavy as Cu (in a magnet, only with Se, Br, Te or I). They are lined up by the atoms' potentials in each slab's middle, and followed to the interface along any field there. Where a metal's carriers enter r²SCAN's own bands, they are read just behind the relaxed atoms. The crystals were relaxed once beforehand in VASP's r²SCAN+rVV10, and PET-MAD ranked their faces.", "check_against_measurements": {"summary": "The barriers were compared with published measurements on 249 pairs, whatever face was measured and with a pair's two barriers related by its measured gap, and were 0.45 eV off for electrons and 0.53 for holes (root mean square), with the largest misses on wide gaps. Their differences between two substrates under one metal beat predicting none, though for electrons only narrowly without the gaps of over 5 eV, but those between two metals on one substrate didn't: they were 0.44 eV off against 0.38, though 70% of those measured at 0.2 eV or more had the right sign. The works were compared with those of 62 pairs, mostly from liquid drops on ceramics or glass and then raised by 28% (the median by which the solid metals' calculated surface energies exceed their liquids' measured surface tensions), and were 0.76 J/m² too high on average, most of all on nitrides, SiC and diamond, and their differences were worse than predicting none (1.04 against 0.54 J/m²). The dipole is unchecked. Where two metals' barriers were calculated to differ by 0.65 eV or more, the measured difference was typically a third of that, so a ranking of metals is the calculation's, and may not hold in real contacts. The 25 electron barriers that were calculated at 0.6 eV or less, with 1.5 eV or more for holes, were 0.5 eV too low on average. About a fifth of the library was added after this comparison: most of its magnets, ordered alloys and semimetals, every crystal of over 24 atoms, and those with Pr, Nd or a noble gas. Eleven electron barriers with those metals, seven of them Cr's, were then 0.77 eV off, or 0.43 without Cr on BN, which was 2.2 eV too low. Three more were stopped unfinished.", "properties": {"electron barrier": {"bar": "missed, with an error in a change of substrate of 0.63 eV, against a bar of 0.40 and 1.31 for predicting no change", "least_change_taken_as_resolved": "0.65 eV"}, "hole barrier": {"bar": "missed, with an error in a change of substrate of 0.80 eV, against a bar of 0.40 and 1.71 for predicting no change", "least_change_taken_as_resolved": "0.8 eV"}}, "failed": {"a barrier's change between two metals on one substrate": "an error of 0.44 eV, against a bar of 0.40 and 0.38 for predicting no change", "work of separation": "an error in a change of 1.04 J/m², against a bar of 0.45 and 0.54 for predicting no change"}}, "known_limit": "Against measurements of liquid metals on crystals with a gap, this method's works of separation did worse than predicting no change. They are those of ideal, clean faces, and can be many times the measured ones, above all on diamond, SiC and nitrides.", "no_result": "The band edges of bulk Tl₂S₅ couldn't be calculated, so no DFT was run on the interface. The electrons did not reach self-consistency.", "run_times": ["structure search with the learned potential PET-MAD and D3 (102 atoms): 144 s on 16 vCPUs (AMD EPYC).", "r²SCAN+rVV10 potentials and edges of a bulk crystal in our DFT code (28 atoms): 10 s on 16 vCPUs (AMD EPYC).", "HSE06 band edges of a bulk crystal in our DFT code (28 atoms): 12 s on 60 vCPUs (AMD EPYC).", "a step, with no result: 1,318 s on 16 vCPUs (AMD EPYC)."]}